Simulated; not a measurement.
{"material": "Pnma Cr₃C(010) on P-3m1 Ba₅Nb₄O₁₅(0001)", "family": "metals on semiconductors and insulators", "design": {"substrate": "Ba5Nb4O15", "film": "Cr3C", "fit": 1}, "method": "One abrupt interface between two stoichiometric slabs in vacuum, at 0 K, with the film strained to the substrate. Indices are on the axes of each space group's standard setting. Each crystal was relaxed beforehand in r²SCAN+rVV10 in VASP. The learned potential PET-MAD ranked its faces and endings, and with D3 chose the arrangement, and but for magnetic metals and some other magnets set the film's thinning and inner displacements and each slab's far face, which DFT holds as they are. r²SCAN+rVV10 in our DFT code (PAW, 480 eV, dipole correction) relaxed up to 6 Å on each side of the interface, and the same atoms of each slab alone, for up to three pairs of endings. The values are those of the pair with the highest work of separation less the cost of its two cuts, which is the potential's less what the bare slabs gain in DFT. Band edges are those of the unstrained bulk crystals in HSE06, plus any spin–orbit shift from r²SCAN in VASP, lined up by the atoms' potentials in each slab's middle, and followed to the interface along any field there.", "check_against_measurements": {"summary": "The barriers were compared with published measurements on 249 pairs, whatever face was measured and with a pair's two barriers related by its measured gap, and were 0.45 eV off for electrons and 0.53 for holes (root mean square), with the largest misses on wide gaps. Their differences between two substrates under one metal beat predicting none, though for electrons only narrowly without the gaps of over 5 eV, but those between two metals on one substrate didn't: they were 0.44 eV off against 0.38, though 70% of those measured at 0.2 eV or more had the right sign. The works were compared with those of 62 pairs, mostly from liquid drops on ceramics or glass and then raised by 28% (the median by which the solid metals' calculated surface energies exceed their liquids' measured surface tensions), and were 0.76 J/m² too high on average, most of all on nitrides, SiC and diamond, and their differences were worse than predicting none (1.04 against 0.54 J/m²). The dipole is unchecked. Where two metals' barriers were calculated to differ by 0.65 eV or more, the measured difference was typically a third of that, so a ranking of metals is the calculation's, and may not hold in real contacts. The 25 electron barriers that were calculated at 0.6 eV or less, with 1.5 eV or more for holes, were 0.5 eV too low on average. About a fifth of the library was added after this comparison: most of its magnets, ordered alloys and semimetals, every crystal of over 24 atoms, and those with Pr, Nd or a noble gas. Eleven electron barriers with those metals, seven of them Cr's, were then 0.77 eV off, or 0.43 without Cr on BN, which was 2.2 eV too low. Three more were stopped unfinished.", "properties": {"electron barrier": {"bar": "missed, with an error in a change of substrate of 0.63 eV, against a bar of 0.40 and 1.31 for predicting no change", "least_change_taken_as_resolved": "0.65 eV"}, "hole barrier": {"bar": "missed, with an error in a change of substrate of 0.80 eV, against a bar of 0.40 and 1.71 for predicting no change", "least_change_taken_as_resolved": "0.8 eV"}}, "failed": {"a barrier's change between two metals on one substrate": "an error of 0.44 eV, against a bar of 0.40 and 0.38 for predicting no change", "work of separation": "an error in a change of 1.04 J/m², against a bar of 0.45 and 0.54 for predicting no change"}}, "known_limit": "Against measurements of liquid metals on crystals with a gap, this method's works of separation did worse than predicting no change. They are those of ideal, clean faces, and can be many times the measured ones, above all on diamond, SiC and nitrides.", "warnings": ["Nothing tests how far the two crystals would react in time, or whether this interface could be grown. Other faces, endings or oxygen contents can give very different values."], "caution": "Some of these results are doubtful; see the notes after them.", "substrate": {"formula": "Ba5Nb4O15", "space_group": "P-3m1", "lattice_lengths_A": [5.789, 5.789, 11.753], "face": "(0001)", "cells_in_the_ending": 1, "outer_planes_before_relaxing": "Ba, O₃ at 0.5 Å, Nb at 1.3 Å, BaO₃ at 2.7 Å", "on_the_relaxed_bare_face": "each element's outermost atom lies at a depth of 0.0 Å for Ba, 0.3 Å for O and 1.1 Å for Nb", "hse06_gap_eV": 4.1, "r2scan_rvv10_gap_without_spin_orbit_coupling_eV": 3.18, "spin_orbit_coupling_included": true, "bare_ionisation_energy_eV": 5.95, "bare_electron_affinity_eV": 1.85}, "film": {"formula": "Cr3C", "space_group": "Pnma", "lattice_lengths_A": [5.187, 6.558, 4.47], "face": "(010)", "cells_in_the_ending": 1, "outer_planes_before_relaxing": "Cr₂, Cr₂ at 0.7 Å, Cr₂C₂ at 2.0 Å", "on_the_relaxed_bare_face": "each element's outermost atom lies at a depth of 0.0 Å for Cr and 2.1 Å for C", "note": "The lattice lengths are the unstrained crystal's, and the bare levels the strained film's.", "bare_work_function_eV": 4.61}, "fit": "4 cells of Cr₃C(010) on 3 of Ba₅Nb₄O₁₅(0001), with [102] along [1-100], in 87.1 Å² and 272 atoms; the film is strained by −2.9% and −3.4% in the plane and +3.3% along its normal", "values": {"electron_barrier_eV": 0.27, "hole_barrier_eV": 3.83, "work_of_separation_J_per_m2": 1.8, "shortest_distance_across_A": 1.84, "interface_dipole_eV": 2.49}, "standard_errors": {"electron_barrier_eV": 0.2, "hole_barrier_eV": 0.2, "interface_dipole_eV": 0.2}, "definitions": {"electron_barrier_eV": "The substrate's conduction edge less the Fermi level.", "hole_barrier_eV": "The Fermi level less the substrate's valence edge.", "work_of_separation_J_per_m2": "The energy to part the interface into two relaxed slabs, with the film still strained.", "shortest_distance_across_A": "The shortest distance between an atom of the substrate and one of the film.", "interface_dipole_eV": "How far joining raises the film's levels against the substrate's, from where a common vacuum level puts them.", "standard_errors": "Rough allowances for tied endings, a field in a slab, charge in r²SCAN's bands or a semimetal's gap on the k-mesh. They aren't statistical, and leave out the method's own error."}, "search": ["the learned potential PET-MAD, with D3's dispersion, relaxed 48 placings of 3 pairs of endings, and has a work of separation of 1.67 J/m² for this one", "Ba₅Nb₄O₁₅ ends, before relaxing and in one cell of its face, in Ba, O₃ at 0.5 Å, Nb at 1.3 Å, BaO₃ at 2.7 Å", "Cr₃C ends, before relaxing and in one cell of its face, in Cr₂, Cr₂ at 0.7 Å, Cr₂C₂ at 2.0 Å"], "other_endings": ["in the same DFT with Cr₃C ending in Cr₂, Cr₂C₂ at 1.3 Å, Cr₂ at 2.6 Å, which ranks 0.46 J/m² behind: electron barrier 0.26 eV, hole barrier 3.84 eV, dipole +2.08 eV and work of separation 1.62 J/m², with a bare work function of 4.19 eV for Cr₃C and Cr–O nearest across (its joined cell's furthest atom, of Cr, moved 0.84 Å; less sure, for charge in r²SCAN's own bands)", "in the same DFT with Cr₃C ending in Cr₂C₂, Cr₂ at 1.3 Å, Cr₂ at 2.0 Å, which ranks 0.78 J/m² behind: electron barrier 0.22 eV, hole barrier 3.88 eV, dipole +2.01 eV and work of separation 1.09 J/m², with a bare work function of 4.07 eV for Cr₃C and Cr–O nearest across (its joined cell's furthest atom, of Ba, moved 0.51 Å; less sure, for charge in r²SCAN's own bands)"], "bonding": "shortest distance across 1.84 Å (Cr–O, the film's atom first); contacts within 1.17 times their covalent radii and 0.7 Å of both atoms' shortest: Cr–O 8.0 per nm² at 1.84–1.91 Å, Cr–Ba 5.7 per nm² at 2.69–3.81 Å", "structure": {"cell_A": [[0.0, 10.027, 0.0], [-8.684, -5.013, 0.0], [0.0, 0.0, 50.4]], "symbols": "Ba O O O Nb Ba O O O Nb Ba O O O Nb O O O Ba Nb O O O Ba Ba O O O Nb Ba O O O Nb Ba O O O Nb O O O Ba Nb O O O Ba Ba O O O Nb Ba O O O Nb Ba O O O Nb O O O Ba Nb O O O Ba Ba O O O Nb Ba O O O Nb Ba O O O Nb O O O Ba Nb O O O Ba Ba O O O Nb Ba O O O Nb Ba O O O Nb O O O Ba Nb O O O Ba Ba O O O Nb Ba O O O Nb Ba O O O Nb O O O Ba Nb O O O Ba Cr Cr C C Cr Cr Cr Cr Cr Cr C C Cr Cr Cr Cr Cr Cr C C Cr Cr Cr Cr Cr Cr C C Cr Cr Cr Cr Cr Cr C C Cr Cr Cr Cr Cr Cr C C Cr Cr Cr Cr Cr Cr C C Cr Cr Cr Cr Cr Cr C C Cr Cr Cr Cr Cr Cr C C Cr Cr Cr Cr Cr Cr C C Cr Cr Cr Cr Cr Cr C C Cr Cr Cr Cr Cr Cr C C Cr Cr Cr Cr Cr Cr C C Cr Cr Cr Cr Cr Cr C C Cr Cr Cr Cr Cr Cr C C Cr Cr Cr Cr Cr Cr C C Cr Cr Cr Cr", "substrate_atoms": 144, "positions_from_the_learned_potential_A": [[-5.79, 3.35, 7.43], [-2.89, 3.38, 7.69], [-4.38, 0.83, 7.69], [-1.42, 0.81, 7.69], [-5.79, 0.0, 8.51], [-2.9, 1.67, 9.75], [-5.79, 1.72, 10.0], [-4.38, 4.15, 10.0], [-7.2, 4.16, 10.0], [-5.79, 3.34, 11.05], [-5.79, -0.0, 12.28], [-1.45, 2.51, 12.28], [-4.34, 2.51, 12.28], [-5.79, 5.01, 12.28], [-2.89, 1.67, 13.52], [-2.89, 3.32, 14.54], [-4.32, 0.85, 14.54], [-1.47, 0.85, 14.54], [-5.79, 3.34, 14.74], [-5.79, -0.0, 16.01], [-5.79, 1.65, 16.84], [-4.32, 4.19, 16.84], [-7.26, 4.19, 16.84], [-2.89, 1.67, 17.32], [-5.79, 3.34, 18.99], [-2.89, 3.37, 19.47], [-4.36, 0.82, 19.47], [-1.43, 0.82, 19.47], [-5.79, -0.0, 20.3], [-2.89, 1.67, 21.58], [-5.79, 1.7, 21.77], [-4.36, 4.17, 21.77], [-7.21, 4.17, 21.77], [-5.79, 3.34, 22.79], [-5.79, -0.0, 24.03], [-1.45, 2.51, 24.03], [-4.34, 2.51, 24.03], [-5.79, 5.01, 24.03], [-2.91, 1.67, 25.17], [-2.91, 3.35, 26.41], [-4.38, 0.91, 26.33], [-1.49, 0.79, 26.27], [-5.78, 3.36, 26.54], [-5.72, -0.04, 27.66], [-5.65, 1.51, 28.91], [-4.37, 4.43, 28.81], [-7.43, 4.38, 28.94], [-2.88, 1.68, 28.56], [-8.68, -1.67, 7.43], [-5.78, -1.64, 7.69], [-7.27, -4.19, 7.69], [-4.32, 5.82, 7.69], [-0.0, 0.0, 8.51], [-5.79, -3.34, 9.75], [-0.0, 1.72, 10.0], [-7.27, -0.86, 10.0], [-1.41, 4.16, 10.0], [-8.68, -1.67, 11.05], [0.0, 0.0, 12.28], [-4.34, 7.52, 12.28], [-7.24, -2.51, 12.28], [-0.0, 5.01, 12.28], [-5.79, -3.34, 13.52], [-5.79, -1.7, 14.54], [-7.21, 5.86, 14.54], [-4.36, 5.86, 14.54], [-0.0, 3.34, 14.74], [0.0, 0.0, 16.01], [-0.0, 1.65, 16.84], [-7.22, -0.82, 16.84], [-1.47, 4.19, 16.84], [-5.79, -3.34, 17.32], [-0.0, 3.34, 18.99], [-5.79, -1.65, 19.47], [-7.26, -4.19, 19.47], [-4.32, 5.84, 19.47], [0.0, 0.0, 20.3], [-5.79, -3.34, 21.58], [-8.68, -3.32, 21.77], [-7.26, -0.85, 21.77], [-1.43, 4.17, 21.77], [-0.0, 3.34, 22.79], [0.0, 0.0, 24.03], [-4.34, 7.52, 24.03], [-7.24, -2.51, 24.03], [-0.0, 5.01, 24.03], [-5.79, 6.68, 25.16], [-5.87, -1.68, 26.31], [-7.21, 5.77, 26.31], [-4.33, 5.86, 26.35], [-0.01, 3.39, 26.42], [-0.02, 0.06, 27.61], [-0.08, 1.71, 28.37], [-7.02, -0.83, 28.93], [-1.5, 4.21, 28.83], [-5.91, -3.27, 28.54], [-2.89, -1.67, 7.43], [-8.68, 3.38, 7.69], [-1.48, 5.84, 7.69], [-7.21, 0.81, 7.69], [-2.9, 5.01, 8.51], [-0.0, 6.69, 9.75], [-2.9, 6.73, 10.0], [-1.48, 9.17, 10.0], [-4.3, -0.86, 10.0], [-2.89, -1.67, 11.05], [-2.89, 5.01, 12.28], [-7.24, 2.51, 12.28], [-1.45, 7.52, 12.28], [-2.89, -0.0, 12.28], [-8.68, 1.67, 13.52], [-8.68, 3.32, 14.54], [-1.43, 5.86, 14.54], [-7.26, 0.85, 14.54], [-2.89, 8.36, 14.74], [-2.89, 5.01, 16.01], [-2.89, 6.66, 16.84], [-1.43, 9.2, 16.84], [-4.36, -0.82, 16.84], [-8.68, 1.67, 17.32], [-2.89, 8.36, 18.99], [-0.0, 8.38, 19.47], [-1.47, 5.84, 19.47], [-7.22, 0.82, 19.47], [-2.89, 5.01, 20.3], [-8.68, 1.67, 21.58], [-2.89, 6.71, 21.77], [-1.47, -0.85, 21.77], [-4.32, -0.85, 21.77], [-2.89, 8.36, 22.79], [-2.89, 5.01, 24.03], [-7.24, 2.51, 24.03], [-1.45, 7.52, 24.03], [-2.89, -0.0, 24.03], [-8.67, 1.68, 25.19], [-8.62, 3.31, 26.36], [-1.42, 5.85, 26.4], [-7.25, 0.85, 26.41], [-2.86, 8.32, 26.4], [-2.88, 5.03, 27.66], [-2.88, 6.64, 28.75], [-1.47, 9.17, 28.54], [-4.28, -0.88, 28.36], [-8.56, 1.63, 28.75], [-0.11, 5.4, 42.97], [-7.12, 2.5, 42.97], [-0.34, 9.37, 42.9], [-5.96, 4.07, 42.89], [-7.44, 4.76, 41.86], [-0.48, 7.75, 41.86], [-7.51, 1.2, 40.98], [-5.76, 3.19, 40.98], [-6.19, 5.45, 39.72], [-7.94, 3.45, 39.72], [-6.02, 1.66, 39.71], [-0.28, 6.75, 39.7], [-5.75, 3.18, 38.4], [-7.5, 1.21, 38.4], [-0.53, 7.77, 37.63], [-7.47, 4.72, 37.62], [-0.11, 5.5, 36.32], [-7.06, 2.5, 36.32], [-0.26, 9.28, 36.32], [-6.01, 4.22, 36.32], [-7.46, 4.76, 35.02], [-0.53, 7.76, 35.03], [-7.54, 1.16, 34.25], [-5.82, 3.22, 34.23], [-6.2, 5.53, 32.82], [-7.96, 3.45, 32.91], [-6.06, 1.64, 32.97], [-0.34, 6.84, 33.08], [-5.83, 3.23, 31.73], [-7.6, 1.13, 31.78], [-1.93, 8.73, 30.26], [-7.54, 4.75, 30.78], [-4.45, 2.89, 42.97], [-2.78, 5.0, 42.97], [-4.68, 6.86, 42.9], [-1.62, 6.58, 42.89], [-3.09, 7.27, 41.86], [-4.82, 5.25, 41.86], [-3.17, 3.71, 40.98], [-1.42, 5.7, 40.98], [-1.85, 7.96, 39.72], [-3.6, 5.96, 39.72], [-1.68, 4.17, 39.71], [-4.62, 4.24, 39.7], [-1.41, 5.69, 38.4], [-3.16, 3.72, 38.4], [-4.87, 5.26, 37.63], [-3.13, 7.23, 37.62], [-4.45, 2.99, 36.32], [-2.72, 5.0, 36.32], [-4.6, 6.77, 36.32], [-1.67, 6.72, 36.32], [-3.15, 7.26, 35.04], [-4.87, 5.25, 35.02], [-3.2, 3.71, 34.24], [-1.48, 5.73, 34.26], [-1.95, 8.01, 32.87], [-3.63, 5.97, 32.9], [-1.68, 4.23, 33.0], [-4.65, 4.28, 32.99], [-1.43, 5.84, 31.73], [-3.14, 3.73, 31.7], [-4.64, 4.81, 30.64], [-3.1, 6.93, 30.56], [-6.62, -3.38, 42.97], [-4.95, -1.26, 42.97], [-6.85, 0.6, 42.9], [-3.79, 0.31, 42.89], [-5.26, 1.0, 41.86], [-6.99, -1.02, 41.86], [-5.34, -2.56, 40.98], [-3.59, -0.57, 40.98], [-4.02, 1.69, 39.72], [-5.77, -0.31, 39.72], [-3.85, -2.1, 39.71], [-6.79, -2.02, 39.7], [-3.58, -0.58, 38.4], [-5.33, -2.55, 38.4], [-7.04, -1.01, 37.63], [-5.3, 0.96, 37.62], [-6.62, -3.27, 36.32], [-4.89, -1.26, 36.32], [-6.77, 0.5, 36.32], [-3.84, 0.46, 36.32], [-5.31, 0.99, 35.03], [-7.04, -1.02, 35.04], [-5.4, -2.57, 34.21], [-3.66, -0.57, 34.24], [-4.07, 1.64, 32.92], [-5.8, -0.35, 32.89], [-3.93, -2.07, 32.97], [-6.79, -2.1, 32.79], [-3.66, -0.64, 31.54], [-5.27, -2.64, 31.6], [-6.93, -1.07, 30.8], [-5.54, 1.29, 30.76], [-2.28, -0.87, 42.97], [-0.6, 1.24, 42.97], [-2.51, 3.1, 42.9], [-8.13, -2.2, 42.89], [-0.92, 3.51, 41.86], [-2.65, 1.49, 41.86], [-1.0, -0.05, 40.98], [-7.94, -3.07, 40.98], [-8.37, -0.82, 39.72], [-1.42, 2.2, 39.72], [-8.19, -4.6, 39.71], [-2.45, 0.48, 39.7], [-7.92, -3.09, 38.4], [-0.98, -0.04, 38.4], [-2.7, 1.5, 37.63], [-0.96, 3.47, 37.62], [-2.28, -0.77, 36.32], [-0.55, 1.24, 36.32], [-2.43, 3.01, 36.32], [-8.18, -2.05, 36.32], [-0.95, 3.51, 35.05], [-2.7, 1.49, 35.04], [-0.99, -0.04, 34.26], [-7.94, -3.05, 34.18], [-8.38, -0.86, 32.89], [-1.44, 2.23, 32.96], [-8.15, -4.59, 32.95], [-2.47, 0.39, 33.02], [-8.06, -3.05, 31.55], [-0.97, -0.09, 31.74], [-2.51, 1.51, 31.23], [-1.15, 3.9, 30.65]], "relaxed_positions_A": [[-5.79, 3.35, 7.43], [-2.89, 3.38, 7.69], [-4.38, 0.83, 7.69], [-1.42, 0.81, 7.69], [-5.79, 0.0, 8.51], [-2.9, 1.67, 9.75], [-5.79, 1.72, 10.0], [-4.38, 4.15, 10.0], [-7.2, 4.16, 10.0], [-5.79, 3.34, 11.05], [-5.79, 0.0, 12.28], [-1.45, 2.51, 12.28], [-4.34, 2.51, 12.28], [-5.79, 5.01, 12.28], [-2.89, 1.67, 13.52], [-2.89, 3.32, 14.54], [-4.32, 0.85, 14.54], [-1.47, 0.85, 14.54], [-5.79, 3.34, 14.74], [-5.79, 0.0, 16.01], [-5.79, 1.65, 16.84], [-4.32, 4.19, 16.84], [-7.26, 4.19, 16.84], [-2.89, 1.67, 17.32], [-5.79, 3.34, 18.99], [-2.89, 3.37, 19.47], [-4.36, 0.82, 19.47], [-1.43, 0.82, 19.47], [-5.79, 0.0, 20.3], [-2.89, 1.67, 21.58], [-5.79, 1.7, 21.77], [-4.36, 4.17, 21.77], [-7.21, 4.17, 21.77], [-5.79, 3.34, 22.79], [-5.79, 0.0, 24.03], [-1.45, 2.51, 24.03], [-4.34, 2.51, 24.03], [-5.79, 5.01, 24.03], [-2.91, 1.67, 25.17], [-2.9, 3.35, 26.39], [-4.39, 0.92, 26.32], [-1.49, 0.8, 26.27], [-5.78, 3.35, 26.56], [-5.72, -0.04, 27.67], [-5.69, 1.51, 28.9], [-4.36, 4.4, 28.8], [-7.44, 4.44, 28.97], [-2.88, 1.71, 28.55], [-8.68, -1.67, 7.43], [-5.78, -1.64, 7.69], [-7.27, -4.19, 7.69], [-4.32, 5.82, 7.69], [-0.0, 0.0, 8.51], [-5.79, -3.34, 9.75], [-0.0, 1.72, 10.0], [-7.27, -0.86, 10.0], [-1.41, 4.16, 10.0], [-8.68, -1.67, 11.05], [0.0, 0.0, 12.28], [-4.34, 7.52, 12.28], [-7.24, -2.51, 12.28], [0.0, 5.01, 12.28], [-5.79, -3.34, 13.52], [-5.79, -1.7, 14.54], [-7.21, 5.86, 14.54], [-4.36, 5.86, 14.54], [0.0, 3.34, 14.74], [0.0, 0.0, 16.01], [0.0, 1.65, 16.84], [-7.22, -0.82, 16.84], [-1.47, 4.19, 16.84], [-5.79, -3.34, 17.32], [0.0, 3.34, 18.99], [-5.79, -1.65, 19.47], [-7.26, -4.19, 19.47], [-4.32, 5.84, 19.47], [0.0, 0.0, 20.3], [-5.79, -3.34, 21.58], [-8.68, -3.32, 21.77], [-7.26, -0.85, 21.77], [-1.43, 4.17, 21.77], [0.0, 3.34, 22.79], [0.0, 0.0, 24.03], [-4.34, 7.52, 24.03], [-7.24, -2.51, 24.03], [0.0, 5.01, 24.03], [-5.78, 6.68, 25.17], [-5.86, -1.68, 26.3], [-7.21, 5.77, 26.31], [-4.32, 5.86, 26.34], [0.0, 3.4, 26.44], [0.0, 0.08, 27.61], [-0.1, 1.72, 28.37], [-6.99, -0.85, 28.94], [-1.49, 4.23, 28.82], [-5.86, -3.26, 28.54], [-2.89, -1.67, 7.43], [-8.68, 3.38, 7.69], [-1.48, 5.84, 7.69], [-7.21, 0.81, 7.69], [-2.9, 5.01, 8.51], [-0.0, 6.69, 9.75], [-2.9, 6.73, 10.0], [-1.48, 9.17, 10.0], [-4.3, -0.86, 10.0], [-2.89, -1.67, 11.05], [-2.89, 5.01, 12.28], [-7.24, 2.51, 12.28], [-1.45, 7.52, 12.28], [-2.89, 0.0, 12.28], [-8.68, 1.67, 13.52], [-8.68, 3.32, 14.54], [-1.43, 5.86, 14.54], [-7.26, 0.85, 14.54], [-2.89, 8.36, 14.74], [-2.89, 5.01, 16.01], [-2.89, 6.66, 16.84], [-1.43, 9.2, 16.84], [-4.36, -0.82, 16.84], [-8.68, 1.67, 17.32], [-2.89, 8.36, 18.99], [0.0, 8.38, 19.47], [-1.47, 5.84, 19.47], [-7.22, 0.82, 19.47], [-2.89, 5.01, 20.3], [-8.68, 1.67, 21.58], [-2.89, 6.71, 21.77], [-1.47, -0.85, 21.77], [-4.32, -0.85, 21.77], [-2.89, 8.36, 22.79], [-2.89, 5.01, 24.03], [-7.24, 2.51, 24.03], [-1.45, 7.52, 24.03], [-2.89, 0.0, 24.03], [-8.67, 1.68, 25.21], [-8.61, 3.32, 26.35], [-1.41, 5.86, 26.4], [-7.25, 0.85, 26.4], [-2.86, 8.33, 26.4], [-2.86, 5.05, 27.65], [-2.91, 6.64, 28.74], [-1.46, 9.17, 28.51], [-4.26, -0.85, 28.38], [-8.55, 1.68, 28.78], [-0.15, 5.37, 42.99], [-7.16, 2.47, 42.99], [-0.38, 9.34, 42.92], [-6.01, 4.04, 42.92], [-7.48, 4.73, 41.88], [-0.52, 7.72, 41.89], [-7.56, 1.17, 41.0], [-5.81, 3.17, 41.0], [-6.24, 5.42, 39.74], [-7.98, 3.43, 39.74], [-6.06, 1.63, 39.74], [-0.32, 6.72, 39.72], [-5.8, 3.15, 38.42], [-7.54, 1.18, 38.42], [-0.57, 7.74, 37.65], [-7.51, 4.69, 37.65], [-0.15, 5.47, 36.34], [-7.1, 2.47, 36.34], [-0.3, 9.25, 36.35], [-6.06, 4.19, 36.34], [-7.51, 4.69, 35.03], [-0.59, 7.75, 35.04], [-7.56, 1.16, 34.3], [-5.84, 3.17, 34.24], [-6.23, 5.48, 32.81], [-8.04, 3.41, 32.88], [-6.05, 1.56, 33.06], [-0.36, 6.78, 33.13], [-5.85, 3.15, 31.74], [-7.59, 1.13, 31.82], [-2.03, 8.78, 30.22], [-7.58, 4.81, 30.83], [-4.49, 2.86, 42.99], [-2.82, 4.98, 42.99], [-4.73, 6.84, 42.92], [-1.66, 6.55, 42.92], [-3.14, 7.24, 41.88], [-4.86, 5.22, 41.89], [-3.21, 3.68, 41.0], [-1.47, 5.67, 41.0], [-1.9, 7.93, 39.74], [-3.64, 5.93, 39.74], [-1.72, 4.14, 39.74], [-4.66, 4.21, 39.72], [-1.45, 5.66, 38.42], [-3.2, 3.69, 38.42], [-4.92, 5.23, 37.65], [-3.17, 7.2, 37.65], [-4.49, 2.96, 36.34], [-2.76, 4.98, 36.34], [-4.65, 6.74, 36.35], [-1.71, 6.69, 36.34], [-3.19, 7.2, 35.04], [-4.93, 5.24, 35.05], [-3.24, 3.72, 34.27], [-1.5, 5.68, 34.31], [-1.97, 7.97, 32.88], [-3.66, 5.94, 32.93], [-1.69, 4.18, 33.05], [-4.69, 4.26, 33.03], [-1.47, 5.8, 31.76], [-3.16, 3.72, 31.73], [-4.68, 4.72, 30.62], [-3.11, 6.88, 30.56], [-6.66, -3.41, 42.99], [-4.99, -1.29, 42.99], [-6.9, 0.57, 42.92], [-3.83, 0.28, 42.92], [-5.31, 0.97, 41.88], [-7.03, -1.05, 41.89], [-5.38, -2.59, 41.0], [-3.64, -0.59, 41.0], [-4.07, 1.66, 39.74], [-5.81, -0.33, 39.74], [-3.89, -2.13, 39.74], [-6.83, -2.05, 39.72], [-3.62, -0.61, 38.42], [-5.37, -2.58, 38.42], [-7.09, -1.04, 37.65], [-5.34, 0.93, 37.65], [-6.66, -3.3, 36.34], [-4.93, -1.29, 36.34], [-6.82, 0.47, 36.35], [-3.89, 0.43, 36.34], [-5.34, 0.93, 35.05], [-7.11, -1.04, 35.07], [-5.46, -2.57, 34.26], [-3.66, -0.6, 34.28], [-4.09, 1.64, 32.95], [-5.81, -0.39, 32.87], [-3.97, -2.12, 33.06], [-6.84, -2.13, 32.83], [-3.67, -0.7, 31.63], [-5.28, -2.75, 31.65], [-6.98, -1.16, 30.83], [-5.56, 1.25, 30.76], [-2.32, -0.9, 42.99], [-0.65, 1.22, 42.99], [-2.55, 3.08, 42.92], [-8.18, -2.22, 42.92], [-0.96, 3.48, 41.88], [-2.69, 1.46, 41.89], [-1.04, -0.08, 41.0], [-7.98, -3.1, 41.0], [-8.41, -0.85, 39.74], [-1.47, 2.17, 39.74], [-8.23, -4.63, 39.74], [-2.49, 0.45, 39.72], [-7.97, -3.11, 38.42], [-1.03, -0.07, 38.42], [-2.74, 1.47, 37.65], [-1.0, 3.44, 37.65], [-2.32, -0.8, 36.34], [-0.59, 1.22, 36.34], [-2.47, 2.98, 36.35], [-8.23, -2.08, 36.34], [-0.98, 3.44, 35.07], [-2.76, 1.48, 35.05], [-1.04, -0.04, 34.28], [-7.96, -3.11, 34.18], [-8.4, -0.87, 32.93], [-1.49, 2.22, 32.96], [-8.2, -4.64, 32.99], [-2.5, 0.39, 33.04], [-8.13, -3.03, 31.58], [-1.02, -0.12, 31.75], [-2.7, 1.49, 31.23], [-1.15, 3.91, 30.65]], "largest_force_eV_per_A": 0.062}, "notes_on_the_results": {"warnings": ["The Fermi level has reached r²SCAN's own conduction band, whose carriers hold it back, so the barriers are less sure. The edges are read just behind the relaxed atoms.", "The joined cell has rearranged, moving an atom of Cr in Cr₃C by 1.9 Å, and another search could end elsewhere."]}, "run_times": ["structure search with the learned potential PET-MAD and D3 (272 atoms): 1,192 s on 16 vCPUs (AMD EPYC).", "r²SCAN+rVV10 potentials and edges of a bulk crystal in our DFT code (24 atoms): 6 s on 16 vCPUs (AMD EPYC).", "HSE06 band edges of a bulk crystal in our DFT code (24 atoms): 9 s on 60 vCPUs (AMD EPYC).", "r²SCAN+rVV10 relaxation of a slab in our DFT code, 7 runs (128 to 272 atoms): 132 to 2,084 s each on 16 vCPUs (Intel Xeon).", "r²SCAN+rVV10 single point of a slab in our DFT code, 3 runs (272 atoms): 445 to 579 s each on 60 vCPUs (AMD EPYC, Intel Xeon).", "r²SCAN+rVV10 single point of a slab in our DFT code, 4 runs (128 to 144 atoms): 265 to 393 s each on 16 vCPUs (Intel Xeon)."]}